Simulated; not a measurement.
{"property": "nucleation of a metal on a surface: a small cluster, flat against heaped", "metal": "Zn", "atoms": 5, "substrate": "bare ZrN(100)", "series": ["Zn clusters on bare ZrN(100), by the number of atoms", "Clusters of 5 atoms on bare ZrN(100), by the metal", "Clusters of 5 Zn atoms, by the substrate"], "slab": "The slab was cut from the bulk crystal, with 4 atomic layers. The lowest 2 are held at the bulk's places. Its cell has 104 atoms. ", "method": "Plane-wave PAW DFT, with a dipole correction, a 3×3 k-mesh and 0.15 eV of Gaussian smearing, from which the energies are extrapolated to none. r²SCAN+rVV10 (cutoff 510 eV) chose the structures. RPBE (510 eV) and PBEsol (510 eV) relaxed those again wherever they give a value, with no wider search. All are on r²SCAN+rVV10's lattice. In the DFT code each final energy had a search for lower electronic states with collinear spins, which doesn't try every magnetic order. There is no spin–orbit, zero-point or thermal term, and no vibrations were calculated. The free atom is in each method's lowest state, which needn't be the real atom's.", "search": "The learned potentials PET-MAD-S v1.6.0 and PET-OMat-S v1.0.0 (with D3) and a third one relaxed 510 random, grown and altered starts, and any that split or came within 4.3 Å of its periodic image was dropped. r²SCAN+rVV10 at 450 eV on a 2×2 k-mesh shifted off Γ began to relax 22 of their low structures, and went on with 8, of which 3 had the full settings. A potential also chose some of the relaxations' steps, but every structure here ends on DFT's own forces (at most 0.06 eV/Å, or 0.08 in the other relaxed methods).", "definitions": "A cluster is heaped if an atom sits on top of others, or stands over 1.2 Å above one and clearly further from the slab, so an upright one counts. Any other is called flat, and can be tilted, puckered or even three-dimensional. Either may be a saddle. One under which a bond of the slab has parted counts apart, as reacted. Reactions, alloying and defects weren't searched for. But for their difference, the energies are of the lower of flat and heaped, and a positive binding is a gain.", "known_errors": "This method missed our own marks against measurements. In r²SCAN+rVV10, dimers' binding on metals had a median error of 47% (0.09 eV; always guessing the measured median gives 34%), too strong in 6 of 14, with the right sign in 10 of 11 changes over 0.1 eV. Lone atoms' binding, nearly all on metals, had a median error of 26% (0.53 eV; always guessing the measured median gives 15%), too strong in 21 of 26, with the right sign in 48 of 62 changes over 0.1 eV. Whether the flat cluster of six is the lower gave the observed wetting in 50 of 59 pairs, and wrongly said 'wets' in 9 and 'does not wet' in 0, while guessing that metals alone are wetted gets 50. No nitride, silica or passivated face was among these. A search of twice the effort from another seed, on 25 random pairs of this sort, ended over 0.1 eV lower for 8 of 129 structures and as much higher for 1 (by at most 1.2 eV, or 11% of that one's binding against free atoms). It found 6 forms that the first hadn't, and missed 3. With a denser mesh (and a metal one layer thicker) or a wider sheet, the binding per atom of 12 clusters of four against free atoms moved by at most 0.09 eV (2%). Heaped less flat moved by at most 0.11 eV (10% of its mean size), but for one case whose new search missed the lowest heap, by 2.0 eV.", "doubts": ["Some of these results are doubtful; see the notes after them."], "energies_eV": {"heaped less flat, for the whole cluster (positive if flat is lower)": {"r²SCAN+rVV10": 0.42, "RPBE": 0.05, "PBEsol": 0.23}, "binding per atom, against lone adatoms": {"r²SCAN+rVV10": 0.34, "RPBE": 0.25, "PBEsol": 0.36}, "binding of the last atom, against a lone adatom": {"r²SCAN+rVV10": 0.53, "RPBE": 0.38, "PBEsol": 0.5}, "energy per atom over the bulk metal": {"r²SCAN+rVV10": 0.42, "RPBE": 0.36, "PBEsol": 0.52}, "binding per atom, against free atoms": {"r²SCAN+rVV10": 1.27, "RPBE": 0.38, "PBEsol": 1.06}, "binding against two clusters, of 3 and 2 atoms": {"r²SCAN+rVV10": 0.84, "RPBE": 0.54, "PBEsol": 0.86}}, "agreement_on_the_sign": {"heaped less flat, for the whole cluster (positive if flat is lower)": "too close to tell, as a value is within 0.05 eV of zero", "binding per atom, against lone adatoms": "all 3 methods agree"}, "structures_in_r²SCAN+rVV10": {"surface_cell_ang": [[11.67, 0.0], [0.0, 11.67]], "flat": {"shape": "planar", "raised_atoms": 0, "distances_between_neighbours_ang": [2.52, 2.53, 2.53, 2.55], "each_atom's_nearest_in_the_slab_ang": ["Zr 2.79", "N 2.19", "N 2.20", "N 2.20", "N 2.20"], "heights_over_the_clean_slab's_highest_atom_but_H_ang": [2.7, 2.01, 2.02, 2.01, 2.02], "largest_move_of_a_slab_atom_but_H_ang": 0.18, "bader_charge_e": -1.27, "atoms'_Hirshfeld_moments_muB": [0.0, 0.0, 0.0, 0.0, 0.0], "moment_of_the_cell_muB": 0.0, "work_function_eV": 3.89, "binding_within_the_cluster_lifted_off_and_frozen_eV": 0.87, "binding_of_that_frozen_cluster_to_the_slab_eV": 5.48, "distance_to_its_periodic_image_ang": 7.0, "atoms_from_its_middle_ang": ["Zn 0.00 -0.03 0.55", "Zn -0.48 2.38 -0.14", "Zn 2.38 0.51 -0.14", "Zn -2.39 -0.46 -0.14", "Zn 0.49 -2.40 -0.13"], "nearest_slab_atoms_ang": ["N -0.45 2.21 -2.33", "N -2.21 -0.44 -2.32", "N 2.21 0.45 -2.32", "N 0.45 -2.20 -2.32", "Zr 0.00 0.00 -2.25", "Zr 0.90 -4.49 -2.16", "Zr -4.49 -0.89 -2.16", "Zr 4.49 0.91 -2.16", "Zr -0.90 4.50 -2.16", "Zr 1.81 2.73 -2.16", "Zr -2.73 1.82 -2.16", "Zr 2.73 -1.81 -2.16", "Zr -1.81 -2.72 -2.16"]}, "heaped": {"shape": "three-dimensional", "raised_atoms": 1, "distances_between_neighbours_ang": [2.45, 2.5, 2.58, 2.58, 2.63, 2.76, 2.97, 3.05], "each_atom's_nearest_in_the_slab_ang": ["N 2.17", "Zr 2.84", "Zr 4.45", "N 2.19", "N 2.20"], "heights_over_the_clean_slab's_highest_atom_but_H_ang": [2.0, 2.72, 4.14, 2.0, 2.02], "largest_move_of_a_slab_atom_but_H_ang": 0.18, "bader_charge_e": -1.05, "atoms'_Hirshfeld_moments_muB": [0.0, 0.0, 0.0, 0.0, 0.0], "moment_of_the_cell_muB": 0.0, "work_function_eV": 3.91, "binding_within_the_cluster_lifted_off_and_frozen_eV": 1.43, "binding_of_that_frozen_cluster_to_the_slab_eV": 4.51, "distance_to_its_periodic_image_ang": 7.2, "atoms_from_its_middle_ang": ["Zn -0.46 1.44 -0.58", "Zn -0.02 -1.19 0.14", "Zn 0.73 0.66 1.57", "Zn -2.40 -0.91 -0.57", "Zn 2.15 0.01 -0.56"], "nearest_slab_atoms_ang": ["N -0.48 1.66 -2.73", "N -2.24 -1.01 -2.75", "N 2.20 -0.12 -2.76", "Zr -0.03 -0.60 -2.64", "Zr 1.77 2.15 -2.58", "Zr -4.52 -1.45 -2.58", "Zr -2.76 1.25 -2.58", "Zr 4.45 0.35 -2.60", "Zr -1.82 -3.27 -2.62", "Zr 2.66 -2.36 -2.63", "Zr -0.94 3.94 -2.64", "N 0.43 -2.85 -2.68"]}}, "lone_adatom": {"binding_against_the_free_atom_eV": {"r²SCAN+rVV10": 0.93, "RPBE": 0.13, "PBEsol": 0.7}, "in_r²SCAN+rVV10": {"each_atom's_nearest_in_the_slab_ang": ["N 2.14"], "heights_over_the_clean_slab's_highest_atom_but_H_ang": [1.99], "largest_move_of_a_slab_atom_but_H_ang": 0.15, "bader_charge_e": -0.41, "atoms'_Hirshfeld_moments_muB": [0.0], "moment_of_the_cell_muB": 0.0, "work_function_eV": 3.02}}, "free_atom's_unpaired_electrons": {"r²SCAN+rVV10": 0.0, "RPBE": 0.0, "PBEsol": 0.0}, "bulk_metal_cohesive_energy_eV": {"r²SCAN+rVV10": 1.69, "RPBE": 0.74, "PBEsol": 1.58}, "clean_slab_in_r²SCAN+rVV10": {"work_function_eV": 2.29}, "other_runs": "Those of the lone adatom, the clean slab and the other references are in this pair's record of two atoms, and each smaller cluster's in its own.", "notes_on_the_results": {"doubts": ["With 5 Zn a learned potential gave a lower structure that came too near its periodic image, such as an endless chain, so a larger cell may hold a lower and longer shape.", "The program questioned the state or energy of the heaped cluster of 4 in r²SCAN+rVV10 (density_in_vacuum), the heaped cluster of 4 in RPBE (density_in_vacuum), the heaped cluster in r²SCAN+rVV10 (density_in_vacuum) and the heaped cluster in RPBE (density_in_vacuum)."]}, "run_times": ["relaxations with a learned potential, and not DFT, 5 runs (109 atoms): 1 to 25 s each on one shared H100.", "search for a cluster's structures on the learned potential PET-MAD-S v1.6.0 (109 atoms): 687 s on 8 vCPUs (AMD EPYC).", "search for a cluster's structures on the learned potential PET-OMat-S v1.0.0 (109 atoms): 336 s on 8 vCPUs (Intel Xeon).", "r²SCAN+rVV10 points of a first look at a cluster, in the DFT code, 9 runs (109 atoms): 11 to 19 s each on one H100.", "r²SCAN+rVV10 points of a first look at a cluster (first steps chosen on PET-MAD-S v1.6.0, corrected to them), in the DFT code, 6 runs (109 atoms): 20 to 38 s each on one H100.", "r²SCAN+rVV10 points of a first look at a cluster (first steps chosen on PET-OMat-S v1.0.0, corrected to them), in the DFT code, 7 runs (109 atoms): 18 to 29 s each on one H100.", "r²SCAN+rVV10 points that relax a cluster (first steps chosen on PET-OMat-S v1.0.0, corrected to them), in the DFT code, 3 runs (109 atoms): 17 to 23 s each on one H100.", "r²SCAN+rVV10 points that relax a cluster, in the DFT code, 3 runs (109 atoms): 9 to 19 s each on one H100.", "r²SCAN+rVV10 points that relax a cluster (first steps chosen on PET-MAD-S v1.6.0, corrected to them), in the DFT code (109 atoms): 27 s on one H100.", "r²SCAN+rVV10 points that relax a cluster, with the search for lower states (first steps chosen on PET-OMat-S v1.0.0, corrected to them), in the DFT code (109 atoms): 78 s on one H100.", "r²SCAN+rVV10 points that relax a cluster, with the search for lower states (first steps chosen on PET-MAD-S v1.6.0, corrected to them), in the DFT code (109 atoms): 75 s on one H100.", "r²SCAN+rVV10 points that relax a cluster, with the search for lower states, in the DFT code (109 atoms): 139 s on one H100.", "RPBE points that relax a cluster, with the search for lower states (first steps chosen on PET-OMat-S v1.0.0, corrected to them), in the DFT code (109 atoms): 43 s on one H100.", "PBEsol points that relax a cluster, with the search for lower states (first steps chosen on PET-OMat-S v1.0.0, corrected to them), in the DFT code (109 atoms): 44 s on one H100.", "r²SCAN+rVV10 single points of a cluster lifted off its slab, with the search for lower states, in the DFT code, 2 runs (5 atoms): 14 to 15 s each on one H100.", "RPBE points that relax a cluster, with the search for lower states (first steps chosen on PET-MAD-S v1.6.0, corrected to them), in the DFT code (109 atoms): 45 s on one H100.", "PBEsol points that relax a cluster, with the search for lower states (first steps chosen on PET-MAD-S v1.6.0, corrected to them), in the DFT code (109 atoms): 51 s on one H100."]}